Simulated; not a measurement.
{"reaction": "TiCl4 + CH3C(O)OH → Ti(CH3C(O)O)Cl3 + HCl", "what": "Protolysis in the gas: the CH3C(O)O of CH3C(O)OH takes the place of Cl on Ti, and that leaves with its H.", "abbreviations": {"CH3C(O)O": "acetate"}, "about": "One reaction of two uncharged molecules in the gas. The first is a precursor for atomic layer or chemical vapour deposition, a fragment of one or the product of its earlier exchanges, and the other a co-reactant, etchant, by-product or radical that it may meet. Such reactions run where doses overlap, and are only analogues of those on a surface. The reaction was listed by rule, so the same pair may react faster in another way, and its molecules may never have been made. Each is taken as a monomer, though some, such as BH3 and many of Al's, dimerise. Formulas show which atoms are joined, and no multiple bonds.", "method": {"program": "PySCF 2.15.1, in Gaussian basis sets with density fitting. Elements beyond Kr have scalar-relativistic core potentials, and lighter ones no relativity.", "search": "The learned potential OrbMol-v2 searched each molecule's shapes, conformers and spins. It sought the path from random guesses with the bonds half made, and by drawing the free molecules together, and followed each saddle down on both sides. Isomers of one complex are taken to interconvert freely.", "structures": "The lowest few forms of each molecule and the lowest path's saddles were relaxed in ωB97X-D3(BJ), in def2-TZVP with def2-SVP on C and H. So were that path's intermediates, and the reactants' complex and the deepest one where the potential binds them by over 34 kJ/mol, in one whole spin. That functional also gave the harmonic vibrations (by finite differences), the dipoles, the Mayer bond orders and the Hirshfeld charges, whose free atoms are spherical, spin-restricted Hartree–Fock ones.", "energies": "Single points on those structures in def2-TZVPD, with no counterpoise correction. ωB97M-V is the main method, and each molecule has the spin that is lowest in it. Open shells are unrestricted, and so is a singlet saddle, pair's complex or molecule with a partly filled d shell, where ωB97X-D3(BJ) finds that lower. Those states were tested for stability only in that functional, from which the others start. The d⁰ molecules of Cr, Ru and Os were tested too, unless a doubt says otherwise, but are taken as open shells only where all four functionals prefer that by 8 kJ/mol or more, since exact exchange favours it. Other singlet molecules are restricted and untested. r²SCAN has no exact exchange, and usually puts barriers too low. Spin–orbit coupling is left out, but for the levels of free O, OH and halogen atoms, which are from separate first-order PBE0 runs in our DFT code.", "CCSD(T)": "On restricted Hartree–Fock orbitals with a frozen core, in def2-TZVPP, plus MP2's change on going to def2-QZVPP. It isn't extrapolated to a complete basis. Transition metals' outer s and p shells, and the d shells of Ga to Br and In to I, are correlated in these valence bases with no counterpoise correction, which overbinds their saddles and complexes (by up to 26 kJ/mol, or 39%, in a few tests in MP2).", "thermal_terms": "Ideal gases at 1 bar, of rigid rotors with unscaled harmonic vibrations, each in one conformer. The entropy of modes under about 100 cm⁻¹ is damped by Grimme's formula. All the methods share these terms."}, "known_errors": ["Against measurements on small molecules, ωB97M-V missed three of our five marks. Its reaction enthalpies are off by 7 kJ/mol on average (8%) in 27 cases with no transition metal, which passed, and by 20 (24%) in 14 with one, which missed. Its 16 rates of abstraction are off threefold on average, which passed. Its 12 other rates are off twentyfold, and their changes between like cases by 106%, which missed. The worst are its only two of transition metals: Ti(NMe2)4 with NH3 is ten million times too slow, for no known reason, and Fe(CO)4 with H2, which changes spin, 20,000 times too fast. Its 20 activation energies are off by 7 kJ/mol (42%), which missed. In that order CCSD(T), which lacks that Ti case, is off by 6%, 16%, elevenfold, eightfold and 21%. Four more cases have no calculated rate. Nearly all the rates are of silanes and germanes, and none is of Mo, W, Ru, Rh or Ir, nor of an exchange between centres, a silylation, an addition to an oxo or a transfer of O.", "In 47 random cases with a rate, most of them small, a separate search from other random starts gave one over ten times higher in 1 (2%), by 300,000 times, and over ten times lower in 2.", "DFT refines only the potential's lowest saddle for a stage, unless that fails. "], "molecules": {"TiCl4": {"spin": "singlet", "reacting_bonds": ["Ti–Cl 2.16 Å, order 1.20"], "dipole_D": 0.0, "symmetry_number": 12}, "CH3C(O)OH": {"spin": "singlet", "reacting_bonds": ["H–O 0.97 Å, order 0.95"], "dipole_D": 1.77, "symmetry_number": 1}, "Ti(CH3C(O)O)Cl3": {"spin": "singlet", "reacting_bonds": ["Ti–O 1.99 Å, order 0.69; summed over that group's 2 donor atoms, 1.22"], "dipole_D": 4.29, "symmetry_number": 1}, "HCl": {"spin": "singlet", "reacting_bonds": ["H–Cl 1.28 Å, order 0.99"], "dipole_D": 1.26, "symmetry_number": 1}}, "reaction_enthalpy_at_298_K_kJ_mol": {"ωB97M-V": 2.5, "PW6B95-D3(BJ)": 6.8, "PBE0-D3(BJ)": 9.5, "r²SCAN-D4": 3.3, "CCSD(T)": 1.4, "range": "8.1 kJ/mol, of values near zero", "signs": "too near zero to tell"}, "of_which_zero_point_kJ_mol": -12.9, "reaction_entropy_at_298_K_J_mol_K": -11.6, "ωB97M-V_reaction_free_energy_at_1_bar_kJ_mol": {"100 °C": 7.4, "200 °C": 9.1, "300 °C": 10.8, "400 °C": 12.5}, "paths": [{"whole_spin": "singlet", "tries": 192, "path": "The lowest found, which DFT didn't confirm whole, so it has no rate. A lower one may exist.", "stages": [{"no_saddle_in_DFT": "The potential has one between the reactants' complex and the products' complex. DFT converged one from it, but its descents didn't reach those minima.", "electronic_energy_of_the_potentials_saddle_over_the_free_reactants_kJ_mol": {"ωB97M-V": 9.4, "PW6B95-D3(BJ)": 9.6, "PBE0-D3(BJ)": 6.7, "r²SCAN-D4": 2.5, "range": "7.1 kJ/mol, of values near zero", "signs": "agree"}}], "lowest_complexes_found": [{"what": "the reactants' complex", "enthalpy_over_the_free_reactants_at_298_K_kJ_mol": {"ωB97M-V": -47.0, "PW6B95-D3(BJ)": -45.7, "PBE0-D3(BJ)": -47.7, "r²SCAN-D4": -49.7, "range": "4.0 kJ/mol, 8% of their mean size", "signs": "agree"}, "entropy_at_298_K_J_mol_K": -151.8, "parting": ["Ti–Cl 2.26 Å, order 0.94", "H–O 0.99 Å, order 0.89"], "forming": ["Ti–O 2.17 Å, order 0.30", "H–Cl 2.11 Å, order 0.14"], "charge_on_the_first_reactants_atoms_e": -0.19}]}], "run_times": ["search over shapes, conformers and spins, with the learned potential OrbMol-v2, 4 runs (2 to 11 atoms): 10 to 35 s each on 4 vCPUs (AMD EPYC, Intel Xeon).", "ωB97X-D3(BJ) relaxations and vibrations, and single points in four functionals, in PySCF, 2 runs (5 to 11 atoms): 186 to 1,617 s each on 8 vCPUs (AMD EPYC).", "ωB97X-D3(BJ) relaxations and vibrations, and single points in four functionals, in PySCF, 2 runs (2 to 8 atoms): 8 to 142 s each on 4 vCPUs (AMD EPYC).", "search for a reaction's path, with the learned potential OrbMol-v2, 2 runs (13 atoms): 371 to 627 s each on 16 vCPUs (AMD EPYC).", "ωB97X-D3(BJ) saddle search and vibrations, and single points in four functionals, in PySCF (13 atoms): 8,366 s on 16 vCPUs (AMD EPYC).", "ωB97X-D3(BJ) relaxation of a complex, its vibrations, and single points in four functionals, in PySCF (13 atoms): 1,014 s on 16 vCPUs (AMD EPYC).", "CCSD(T) in a triple-zeta basis, and MP2 in that and a quadruple-zeta one, in PySCF, 2 runs (5 to 8 atoms): 94 to 423 s each on 8 vCPUs (AMD EPYC).", "CCSD(T) in a triple-zeta basis, and MP2 in that and a quadruple-zeta one, in PySCF (11 atoms): 4,925 s on 16 vCPUs (AMD EPYC).", "CCSD(T) in a triple-zeta basis, and MP2 in that and a quadruple-zeta one, in PySCF (2 atoms): 4 s on 4 vCPUs (AMD EPYC)."]}